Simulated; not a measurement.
{"material": "Amm2 BaTiO₃(100) on I-42m Cu₂CdGeTe₄(001)", "family": "junctions of semiconductors and insulators", "design": {"substrate": "Cu2CdGeTe4", "film": "BaTiO3 Amm2", "fit": 1}, "method": "One abrupt interface between two stoichiometric slabs in vacuum, at 0 K, with the film strained to the substrate. Indices are on the axes of each space group's standard setting. Each crystal was relaxed beforehand in r²SCAN+rVV10 in VASP. The learned potential PET-MAD ranked its faces and endings, and with D3 chose the arrangement, and but for magnetic metals and some other magnets set the film's thinning and inner displacements and each slab's far face, which DFT holds as they are. r²SCAN+rVV10 in our DFT code (PAW, 480 eV, dipole correction) relaxed up to 6 Å on each side of the interface, and the same atoms of each slab alone, for up to three pairs of endings. The values are those of the pair with the highest work of separation less the cost of its two cuts, which is the potential's less what the bare slabs gain in DFT. Band edges are those of the unstrained bulk crystals in HSE06, plus any spin–orbit shift from r²SCAN in VASP, lined up by the atoms' potentials in each slab's middle, and followed to the interface along any field there.", "check_against_measurements": {"summary": "The valence offsets were compared with published measurements on 103 pairs, whatever face was measured, and the conduction offsets on 40, many of them derived from measured gaps. They were 0.91 and 0.93 eV off (root mean square). Half of the valence offsets were within 0.38 eV, but 19 missed by over 1 eV, and the worst by 3.9 eV. Sorted afterwards, those with a face that is said to be made neutral by a partly filled plane, or with a warning of a field, did no better than predicting no change, and those with a gap of over 6 eV were about 1.2 eV off. The work and the dipole are unchecked. About a fifth of the library was added after this comparison: most of its magnets, ordered alloys and semimetals, every crystal of over 24 atoms, and those with Pr, Nd or a noble gas.", "properties": {"valence offset": {"bar": "missed, with a mean error in a change of 0.92 eV, against a bar of 0.35 and 1.76 for predicting no change", "least_change_taken_as_resolved": "0.95 eV"}, "conduction offset": {"bar": "missed, with a mean error in a change of 0.70 eV, against a bar of 0.35 and 1.42 for predicting no change", "least_change_taken_as_resolved": "0.95 eV"}}}, "warnings": ["Spin–orbit coupling may close or invert Cu₂CdGeTe₄'s gap, which these edges don't allow for, so they may be out by a few tenths of an eV.", "Nothing tests how far the two crystals would react in time, or whether this interface could be grown. Other faces, endings or oxygen contents can give very different values."], "caution": "Some of these results are doubtful; see the notes after them.", "substrate": {"formula": "Cu2CdGeTe4", "space_group": "I-42m", "lattice_lengths_A": [6.153, 6.153, 11.938], "face": "(001)", "cells_in_the_ending": 1, "outer_planes_before_relaxing": "Cu, Te₂ at 1.3 Å, CdGe at 3.0 Å (the cut goes through a plane of Cu₂, and leaves it partly filled, with Cu)", "on_the_relaxed_bare_face": "each element's outermost atom lies at a depth of 0.0 Å for Cu, 0.0 Å for Te, 1.7 Å for Cd and 1.8 Å for Ge", "hse06_gap_eV": 0.53, "r2scan_rvv10_gap_without_spin_orbit_coupling_eV": 0.16, "spin_orbit_coupling_included": true, "bare_ionisation_energy_eV": 4.85, "bare_electron_affinity_eV": 4.33}, "film": {"formula": "BaTiO3", "space_group": "Amm2", "lattice_lengths_A": [3.972, 5.668, 5.683], "face": "(100)", "cells_in_the_ending": 1, "outer_planes_before_relaxing": "TiO₂, BaO at 2.0 Å", "on_the_relaxed_bare_face": "each element's outermost atom lies at a depth of 0.0 Å for O, 0.1 Å for Ti and 2.0 Å for Ba", "note": "The lattice lengths are the unstrained crystal's, and the bare levels the strained film's.", "hse06_gap_eV": 3.52, "r2scan_rvv10_gap_without_spin_orbit_coupling_eV": 2.44, "spin_orbit_coupling_included": true, "bare_ionisation_energy_eV": 7.58, "bare_electron_affinity_eV": 4.06}, "fit": "5 cells of BaTiO₃(100) on 2 of Cu₂CdGeTe₄(001), with [031] along [110], in 75.7 Å² and 189 atoms; the film is strained by −2.9% and −3.2% in the plane and +2.3% along its normal", "values": {"valence_offset_eV": -2.95, "conduction_offset_eV": 0.04, "work_of_separation_J_per_m2": 0.61, "shortest_distance_across_A": 1.93, "interface_dipole_eV": -0.22, "alignment": "between types I and II, as the two conduction edges are nearly level"}, "standard_errors": {"work_of_separation_J_per_m2": 0.02, "valence_offset_eV": 1.08, "conduction_offset_eV": 1.08, "interface_dipole_eV": 0.86, "shortest_distance_across_A": 0.03}, "definitions": {"valence_offset_eV": "The film's valence edge less the substrate's.", "conduction_offset_eV": "The film's conduction edge less the substrate's.", "work_of_separation_J_per_m2": "The energy to part the interface into two relaxed slabs, with the film still strained.", "shortest_distance_across_A": "The shortest distance between an atom of the substrate and one of the film.", "interface_dipole_eV": "How far joining raises the film's levels against the substrate's, from where a common vacuum level puts them.", "standard_errors": "Rough allowances for tied endings, a field in a slab, charge in r²SCAN's bands or a semimetal's gap on the k-mesh. They aren't statistical, and leave out the method's own error."}, "search": ["the learned potential PET-MAD, with D3's dispersion, relaxed 64 placings of 2 pairs of endings, and has a work of separation of 0.62 J/m² for this one", "Cu₂CdGeTe₄ ends, before relaxing and in one cell of its face, in Cu, Te₂ at 1.3 Å, CdGe at 3.0 Å (the cut goes through a plane of Cu₂, and leaves it partly filled, with Cu)", "BaTiO₃ ends, before relaxing and in one cell of its face, in TiO₂, BaO at 2.0 Å"], "other_endings": ["in the same DFT with BaTiO₃ ending in BaO, TiO₂ at 2.0 Å, which ranks 0.04 J/m² behind: valence offset −0.81 eV, conduction offset +2.18 eV, dipole −1.90 eV and work of separation 0.57 J/m², with a bare ionisation energy of 3.77 eV for BaTiO₃ and O–Cu nearest across (its joined cell's furthest atom, of Cu, moved 1.48 Å; less sure, for a field in a slab, next to no gap in the joined cell, states deep in a bare slab's gap, a rearranged joined cell and a rearranged bare slab)", "another pair of endings ties with the first, in this ranking or in the potential's alone, so its values could have come first"], "bonding": "shortest distance across 1.93 Å (O–Cu, the film's atom first); contacts within 1.17 times their covalent radii and 0.7 Å of both atoms' shortest: O–Cu 2.6 per nm² at 1.93–1.97 Å, Ti–Te 2.6 per nm² at 3.09–3.11 Å", "structure": {"cell_A": [[6.153, 6.153, 0.0], [-6.153, 6.153, 0.0], [0.0, 0.0, 56.0]], "symbols": "Cu Te Te Cd Ge Te Te Cu Cu Te Te Cd Ge Te Te Cu Cu Te Te Cd Ge Te Te Cu Cu Te Te Cd Ge Te Te Cu Cu Te Te Cd Ge Te Te Cu Cu Te Te Cd Ge Te Te Cu Cu Te Te Cd Ge Te Te Cu Cu Te Te Cd Ge Te Te Cu Ba O Ti O O Ba O Ti O O Ba O Ti O O Ba O Ti O O Ba O Ti O O Ba O Ti O O Ba O Ti O O Ba O Ti O O Ba O Ti O O Ba O Ti O O Ba O Ti O O Ba O Ti O O Ba O Ti O O Ba O Ti O O Ba O Ti O O Ba O Ti O O Ba O Ti O O Ba O Ti O O Ba O Ti O O Ba O Ti O O Ba O Ti O O Ba O Ti O O Ba O Ti O O Ba O Ti O O Ba O Ti O O", "substrate_atoms": 64, "positions_from_the_learned_potential_A": [[-3.07, 6.18, 6.83], [1.26, 4.59, 6.87], [-1.23, 7.74, 6.87], [-3.08, 9.22, 8.44], [6.15, 6.15, 8.56], [4.67, 4.69, 10.16], [-4.68, 7.61, 10.17], [0.0, 3.08, 11.5], [-3.08, 6.15, 11.5], [-1.63, 7.78, 12.84], [1.63, 4.53, 12.84], [0.0, 0.0, 14.48], [3.08, 3.08, 14.48], [1.63, 1.63, 16.13], [4.53, 4.53, 16.13], [-3.08, 6.15, 17.47], [0.0, 3.08, 17.47], [1.45, 4.7, 18.81], [-1.45, 7.6, 18.81], [3.08, 3.08, 20.45], [0.0, 0.0, 20.45], [4.7, 4.7, 22.1], [1.45, 1.45, 22.1], [0.0, 3.08, 23.44], [-3.08, 6.15, 23.44], [-1.61, 7.76, 24.78], [1.61, 4.54, 24.76], [6.14, 6.16, 26.52], [3.11, 3.13, 26.37], [-4.35, 7.75, 28.03], [4.4, 4.61, 28.08], [-0.0, 9.22, 28.95], [3.08, 6.18, 6.83], [1.26, 10.75, 6.87], [-1.23, 1.58, 6.87], [3.07, 9.22, 8.44], [-0.0, 6.15, 8.56], [-1.48, 4.69, 10.16], [1.47, 7.61, 10.17], [0.0, 9.23, 11.5], [3.08, 6.15, 11.5], [-1.63, 1.63, 12.84], [-4.53, 4.53, 12.84], [0.0, 6.15, 14.48], [-3.08, 3.08, 14.48], [1.63, 7.78, 16.13], [-1.63, 4.53, 16.13], [3.08, 6.15, 17.47], [0.0, 9.23, 17.47], [-4.7, 4.7, 18.81], [-1.45, 1.45, 18.81], [-3.08, 3.08, 20.45], [0.0, 6.15, 20.45], [-1.45, 4.7, 22.1], [1.45, 7.6, 22.1], [0.0, 9.23, 23.44], [3.08, 6.15, 23.44], [-1.6, 1.6, 24.75], [1.6, 10.7, 24.78], [0.01, 6.14, 26.5], [3.04, 9.16, 26.35], [1.75, 7.69, 28.05], [-1.78, 4.52, 28.0], [-0.02, 3.05, 29.0], [1.83, 8.6, 49.17], [3.06, 6.14, 49.17], [3.06, 6.13, 47.24], [1.21, 6.76, 47.23], [3.68, 7.98, 47.23], [1.82, 8.61, 45.16], [3.06, 6.13, 45.16], [3.02, 6.19, 43.15], [1.24, 6.73, 43.15], [3.69, 7.95, 43.15], [1.82, 8.62, 41.12], [3.06, 6.13, 41.12], [3.02, 6.19, 39.09], [1.24, 6.73, 39.09], [3.69, 7.95, 39.09], [1.82, 8.62, 37.05], [3.06, 6.13, 37.05], [3.03, 6.16, 35.07], [1.23, 6.74, 35.03], [3.69, 7.97, 35.03], [1.82, 8.61, 32.97], [3.06, 6.13, 32.98], [3.03, 6.22, 31.08], [1.24, 6.68, 30.98], [3.69, 7.94, 30.97], [-0.63, 1.21, 49.17], [0.6, 11.06, 49.17], [0.6, 11.05, 47.24], [4.9, 5.52, 47.23], [-4.94, 6.75, 47.23], [-0.64, 1.22, 45.16], [0.6, 11.05, 45.16], [0.56, 11.11, 43.15], [4.93, 5.5, 43.15], [-4.92, 6.72, 43.15], [-0.64, 1.23, 41.12], [0.6, 11.05, 41.12], [0.56, 11.11, 39.09], [4.93, 5.5, 39.09], [-4.92, 6.72, 39.09], [-0.64, 1.23, 37.05], [0.6, 11.05, 37.05], [0.57, 11.08, 35.08], [4.92, 5.52, 35.03], [-4.93, 6.74, 35.03], [-0.63, 1.25, 32.95], [0.6, 11.04, 33.02], [0.56, 11.15, 31.13], [4.94, 5.49, 31.0], [-4.92, 6.67, 31.0], [-3.09, 6.13, 49.17], [-1.86, 3.68, 49.17], [-1.86, 3.67, 47.24], [-3.71, 4.29, 47.23], [-1.25, 5.52, 47.23], [-3.1, 6.15, 45.16], [-1.86, 3.67, 45.16], [-1.9, 3.73, 43.15], [-3.68, 4.27, 43.15], [-1.23, 5.49, 43.15], [-3.1, 6.15, 41.12], [-1.86, 3.67, 41.12], [-1.9, 3.73, 39.09], [-3.68, 4.27, 39.09], [-1.23, 5.49, 39.09], [-3.1, 6.15, 37.05], [-1.86, 3.67, 37.05], [-1.89, 3.7, 35.06], [-3.69, 4.28, 35.03], [-1.23, 5.51, 35.03], [-3.11, 6.15, 32.99], [-1.86, 3.67, 32.99], [-1.95, 3.74, 31.05], [-3.7, 4.24, 30.98], [-1.23, 5.5, 31.01], [0.6, 4.9, 49.17], [1.83, 2.45, 49.17], [1.83, 2.44, 47.24], [-0.02, 3.06, 47.23], [2.44, 4.29, 47.23], [0.59, 4.91, 45.16], [1.83, 2.44, 45.16], [1.79, 2.5, 43.15], [0.01, 3.04, 43.15], [2.46, 4.26, 43.15], [0.59, 4.92, 41.12], [1.83, 2.44, 41.12], [1.79, 2.5, 39.09], [0.01, 3.04, 39.09], [2.46, 4.26, 39.09], [0.59, 4.92, 37.05], [1.83, 2.44, 37.05], [1.8, 2.47, 35.05], [0.0, 3.05, 35.03], [2.46, 4.28, 35.03], [0.6, 4.88, 32.95], [1.84, 2.44, 32.99], [1.89, 2.51, 31.03], [0.01, 3.01, 30.94], [2.47, 4.22, 30.96], [-1.86, 9.83, 49.17], [-0.63, 7.37, 49.17], [-0.63, 7.36, 47.24], [-2.48, 7.99, 47.23], [-0.02, 9.22, 47.23], [-1.87, 9.84, 45.16], [-0.63, 7.36, 45.16], [-0.67, 7.42, 43.15], [-2.45, 7.96, 43.15], [0.0, 9.18, 43.15], [-1.87, 9.85, 41.12], [-0.63, 7.36, 41.12], [-0.67, 7.42, 39.09], [-2.45, 7.96, 39.09], [0.0, 9.18, 39.09], [-1.87, 9.85, 37.05], [-0.63, 7.36, 37.05], [-0.66, 7.39, 35.09], [-2.46, 7.97, 35.03], [-0.0, 9.2, 35.04], [-1.87, 9.84, 32.97], [-0.62, 7.37, 33.01], [-0.67, 7.35, 31.14], [-2.44, 7.93, 31.0], [0.01, 9.15, 30.92]], "relaxed_positions_A": [[-3.07, 6.18, 6.83], [1.26, 4.59, 6.87], [-1.23, 7.74, 6.87], [-3.08, 9.22, 8.44], [6.15, 6.15, 8.56], [4.67, 4.69, 10.16], [-4.68, 7.61, 10.17], [0.0, 3.08, 11.5], [-3.08, 6.15, 11.5], [-1.63, 7.78, 12.84], [1.63, 4.53, 12.84], [0.0, 0.0, 14.48], [3.08, 3.08, 14.48], [1.63, 1.63, 16.13], [4.53, 4.53, 16.13], [-3.08, 6.15, 17.47], [0.0, 3.08, 17.47], [1.45, 4.7, 18.81], [-1.45, 7.6, 18.81], [3.08, 3.08, 20.45], [0.0, 0.0, 20.45], [4.7, 4.7, 22.1], [1.45, 1.45, 22.1], [0.0, 3.08, 23.44], [-3.08, 6.15, 23.44], [-1.6, 7.76, 24.79], [1.61, 4.54, 24.76], [6.15, 6.18, 26.5], [3.14, 3.15, 26.37], [-4.34, 7.78, 28.05], [4.43, 4.64, 28.09], [0.01, 9.22, 28.96], [3.08, 6.18, 6.83], [1.26, 10.75, 6.87], [-1.23, 1.58, 6.87], [3.07, 9.22, 8.44], [-0.0, 6.15, 8.56], [-1.48, 4.69, 10.16], [1.47, 7.61, 10.17], [0.0, 9.23, 11.5], [3.08, 6.15, 11.5], [-1.63, 1.63, 12.84], [-4.53, 4.53, 12.84], [0.0, 6.15, 14.48], [-3.08, 3.08, 14.48], [1.63, 7.78, 16.13], [-1.63, 4.53, 16.13], [3.08, 6.15, 17.47], [0.0, 9.23, 17.47], [-4.7, 4.7, 18.81], [-1.45, 1.45, 18.81], [-3.08, 3.08, 20.45], [0.0, 6.15, 20.45], [-1.45, 4.7, 22.1], [1.45, 7.6, 22.1], [0.0, 9.23, 23.44], [3.08, 6.15, 23.44], [-1.6, 1.6, 24.75], [1.6, 10.7, 24.78], [-0.0, 6.11, 26.49], [3.02, 9.15, 26.35], [1.73, 7.66, 28.07], [-1.8, 4.5, 28.03], [-0.02, 3.04, 29.02], [1.83, 8.6, 49.18], [3.06, 6.14, 49.19], [3.06, 6.13, 47.26], [1.22, 6.76, 47.24], [3.68, 7.98, 47.24], [1.83, 8.61, 45.17], [3.06, 6.13, 45.17], [3.03, 6.19, 43.16], [1.24, 6.73, 43.16], [3.7, 7.95, 43.16], [1.82, 8.62, 41.13], [3.07, 6.13, 41.13], [3.03, 6.19, 39.1], [1.24, 6.73, 39.1], [3.7, 7.95, 39.1], [1.82, 8.62, 37.06], [3.07, 6.13, 37.06], [3.05, 6.16, 35.07], [1.22, 6.74, 35.04], [3.68, 7.97, 35.04], [1.82, 8.61, 32.97], [3.06, 6.14, 32.98], [3.05, 6.21, 31.09], [1.22, 6.7, 31.02], [3.68, 7.96, 30.99], [-0.63, 1.21, 49.18], [0.6, 11.06, 49.19], [0.6, 11.05, 47.26], [4.91, 5.53, 47.24], [-4.94, 6.75, 47.24], [-0.64, 1.22, 45.17], [0.6, 11.05, 45.17], [0.57, 11.12, 43.16], [4.93, 5.5, 43.16], [-4.92, 6.72, 43.16], [-0.64, 1.23, 41.13], [0.61, 11.05, 41.13], [0.57, 11.12, 39.1], [4.93, 5.5, 39.1], [-4.92, 6.72, 39.1], [-0.64, 1.23, 37.06], [0.61, 11.05, 37.06], [0.59, 11.09, 35.08], [4.91, 5.52, 35.04], [-4.94, 6.74, 35.05], [-0.63, 1.26, 32.95], [0.59, 11.04, 33.02], [0.57, 11.15, 31.13], [4.92, 5.51, 31.03], [-4.94, 6.69, 31.02], [-3.09, 6.13, 49.18], [-1.86, 3.68, 49.19], [-1.86, 3.67, 47.26], [-3.71, 4.29, 47.24], [-1.24, 5.52, 47.24], [-3.1, 6.15, 45.17], [-1.86, 3.67, 45.17], [-1.9, 3.73, 43.16], [-3.68, 4.27, 43.16], [-1.23, 5.49, 43.16], [-3.1, 6.15, 41.13], [-1.86, 3.67, 41.13], [-1.9, 3.73, 39.1], [-3.68, 4.27, 39.1], [-1.23, 5.49, 39.1], [-3.1, 6.15, 37.06], [-1.86, 3.67, 37.06], [-1.87, 3.7, 35.04], [-3.71, 4.28, 35.05], [-1.24, 5.51, 35.04], [-3.1, 6.15, 32.98], [-1.86, 3.67, 33.01], [-1.95, 3.73, 31.04], [-3.71, 4.26, 31.02], [-1.24, 5.51, 31.02], [0.6, 4.9, 49.18], [1.83, 2.45, 49.19], [1.83, 2.44, 47.26], [-0.02, 3.06, 47.24], [2.45, 4.29, 47.24], [0.6, 4.92, 45.17], [1.83, 2.44, 45.17], [1.8, 2.5, 43.16], [0.01, 3.04, 43.16], [2.46, 4.26, 43.16], [0.59, 4.92, 41.13], [1.84, 2.44, 41.13], [1.8, 2.5, 39.1], [0.01, 3.04, 39.1], [2.46, 4.26, 39.1], [0.59, 4.92, 37.06], [1.84, 2.44, 37.06], [1.82, 2.47, 35.03], [-0.01, 3.05, 35.04], [2.45, 4.29, 35.04], [0.6, 4.88, 32.95], [1.83, 2.44, 33.02], [1.91, 2.5, 31.01], [-0.0, 3.03, 30.96], [2.46, 4.23, 30.97], [-1.86, 9.83, 49.18], [-0.63, 7.37, 49.19], [-0.63, 7.36, 47.26], [-2.48, 7.99, 47.24], [-0.01, 9.22, 47.24], [-1.87, 9.84, 45.17], [-0.63, 7.36, 45.17], [-0.67, 7.42, 43.16], [-2.45, 7.96, 43.16], [0.0, 9.18, 43.16], [-1.87, 9.85, 41.13], [-0.62, 7.36, 41.13], [-0.67, 7.42, 39.1], [-2.45, 7.96, 39.1], [0.0, 9.18, 39.1], [-1.87, 9.85, 37.06], [-0.62, 7.36, 37.06], [-0.64, 7.39, 35.09], [-2.46, 7.97, 35.05], [-0.01, 9.2, 35.05], [-1.86, 9.84, 32.96], [-0.61, 7.37, 33.02], [-0.65, 7.34, 31.15], [-2.45, 7.94, 31.03], [-0.01, 9.16, 30.93]], "largest_force_eV_per_A": 0.018}, "notes_on_the_results": {"known_limit": "Our DFT code often warns that a k-mesh, which is shifted off Γ, lacks the crystal's symmetry. For 107 bulk crystals with that warning, the HSE06 gaps were within 0.1 eV of VASP's. Its effect on the slabs is untested. ", "warnings": ["Cu₂CdGeTe₄'s bare levels, and so the dipole, are those of its partly filled plane, and may be far from a real surface's. So may the line-up, where the crystals hardly bond.", "Alone, the slab of BaTiO₃ carries a field, by which its bare levels were moved 0.14 eV.", "In the slab of BaTiO₃, the elements' potentials have shifted from the bulk's by amounts that differ by 0.30 eV, and their mean places its edges.", "Alone, the slab of BaTiO₃ has states deep in its gap, as a face that isn't fully reconstructed does. Its bare levels, the dipole and the work may therefore be far from a real surface's, and so may the line-up where the crystals hardly bond.", "In r²SCAN's narrower gaps the two crystals' bands overlap, so charge that passes between them may make the offsets too small.", "Alone, the slab of Cu₂CdGeTe₄ has rearranged, moving an atom of Cu by 1.3 Å. Its bare levels are that slab's, and the work is measured against it."]}, "run_times": ["structure search with the learned potential PET-MAD and D3 (189 atoms): 473 s on 16 vCPUs (AMD EPYC).", "r²SCAN+rVV10 potentials and edges of a bulk crystal in our DFT code, 2 runs (5 to 8 atoms): 7 to 17 s each on 16 vCPUs (AMD EPYC, Intel Xeon).", "HSE06 band edges of a bulk crystal in our DFT code, 2 runs (5 to 8 atoms): 19 to 37 s each on 16 vCPUs (AMD EPYC, Intel Xeon).", "r²SCAN+rVV10 relaxation of a slab in our DFT code, 5 runs (64 to 189 atoms): 72 to 786 s each on 16 vCPUs (AMD EPYC, Intel Xeon).", "r²SCAN+rVV10 single point of a slab in our DFT code, 2 runs (189 atoms): 583 to 955 s each on 60 vCPUs (Intel Xeon).", "r²SCAN+rVV10 single point of a slab in our DFT code, 3 runs (64 to 125 atoms): 91 to 157 s each on 16 vCPUs (AMD EPYC, Intel Xeon)."]}